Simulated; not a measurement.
{"property": "nucleation of a metal on a surface: a small cluster, flat against heaped", "metal": "Mn", "atoms": 3, "substrate": "θ-TaN(0001), with a full layer of NH in the places of the next N", "series": ["Mn clusters on θ-TaN(0001), with a full layer of NH in the places of the next N, by the number of atoms", "Clusters of 3 atoms on θ-TaN(0001), with a full layer of NH in the places of the next N, by the metal", "Clusters of 3 Mn atoms, by the substrate"], "slab": "The slab was cut from the bulk crystal, with 7 atomic layers, and Ta outermost on both sides before its top was covered. The lowest 3 are held at the bulk's places. Its cell has 108 atoms. θ-TaN has the structure of WC, and isn't the usual hexagonal phase, ε. Barrier films are mostly cubic or amorphous. The full, ordered layer is an idealised ending.", "method": "Plane-wave PAW DFT, with a dipole correction, a 3×3 k-mesh and 0.15 eV of Gaussian smearing, from which the energies are extrapolated to none. PBEsol (cutoff 510 eV) chose the structures. r²SCAN+rVV10 (510 eV) and RPBE (510 eV) relaxed those again wherever they give a value, with no wider search. All are on r²SCAN+rVV10's lattice. In the DFT code each final energy had a search for lower electronic states with collinear spins, which doesn't try every magnetic order. There is no spin–orbit, zero-point or thermal term, and no vibrations were calculated. The free atom is in each method's lowest state, which needn't be the real atom's.", "search": "The learned potentials PET-MAD-S v1.6.0 and PET-OMat-S v1.0.0 (with D3) and a third one relaxed 454 random, grown and altered starts, some of them as deep as the lone adatom, and any that split or came within 4.3 Å of its periodic image was dropped. PBEsol at 450 eV on a 2×2 k-mesh shifted off Γ began to relax 27 of their low structures, and went on with 8, of which 3 had the full settings. A potential also chose some of the relaxations' steps, but every structure here ends on DFT's own forces (at most 0.06 eV/Å, or 0.08 in the other relaxed methods).", "definitions": "A cluster is heaped if an atom sits on top of others, or stands over 1.2 Å above one and clearly further from the slab, so an upright one counts. Any other is called flat, and can be tilted, puckered or even three-dimensional. Either may be a saddle. One under which a bond of the slab has parted counts apart, as reacted. Reactions, alloying and defects weren't searched for. But for their difference, the energies are of the lower of flat and heaped, and a positive binding is a gain.", "known_errors": "This method missed our own marks against measurements. In r²SCAN+rVV10, dimers' binding on metals had a median error of 47% (0.09 eV; always guessing the measured median gives 34%), too strong in 6 of 14, with the right sign in 10 of 11 changes over 0.1 eV. Lone atoms' binding, nearly all on metals, had a median error of 26% (0.53 eV; always guessing the measured median gives 15%), too strong in 21 of 26, with the right sign in 48 of 62 changes over 0.1 eV. Whether the flat cluster of six is the lower gave the observed wetting in 50 of 59 pairs, and wrongly said 'wets' in 9 and 'does not wet' in 0, while guessing that metals alone are wetted gets 50. No nitride, silica or passivated face was among these. A search of twice the effort from another seed, on 25 random pairs of this sort, ended over 0.1 eV lower for 8 of 129 structures and as much higher for 1 (by at most 1.2 eV, or 11% of that one's binding against free atoms). It found 6 forms that the first hadn't, and missed 3. With a denser mesh (and a metal one layer thicker) or a wider sheet, the binding per atom of 12 clusters of four against free atoms moved by at most 0.09 eV (2%). Heaped less flat moved by at most 0.11 eV (10% of its mean size), but for one case whose new search missed the lowest heap, by 2.0 eV.", "doubts": ["Some of these results are doubtful; see the notes after them."], "energies_eV": {"heaped less flat, for the whole cluster (positive if flat is lower)": {"PBEsol": 1.06, "r²SCAN+rVV10": 0.52}, "binding per atom, against lone adatoms": {"PBEsol": 0.12, "r²SCAN+rVV10": -0.46}, "binding of the last atom, against a lone adatom": {"PBEsol": 0.43, "r²SCAN+rVV10": -0.79}, "binding per atom, against free atoms": {"PBEsol": 3.11, "r²SCAN+rVV10": 2.17}}, "agreement_on_the_sign": {"heaped less flat, for the whole cluster (positive if flat is lower)": "all 2 methods agree", "binding per atom, against lone adatoms": "the methods disagree"}, "changes_of_form": ["In RPBE the flat cluster reacted with the surface."], "reacted_over_the_lowest_intact_in_PBEsol_eV": -2.02, "structures_in_PBEsol": {"surface_cell_ang": [[10.15, 0.0], [-5.07, 8.79]], "flat": {"shape": "planar", "raised_atoms": 0, "distances_between_neighbours_ang": [2.21, 2.21, 2.21], "each_atom's_nearest_in_the_slab_ang": ["N 1.92, N 1.92, N 2.11", "N 1.92, N 1.92, N 2.11", "N 1.92, N 1.92, N 2.11"], "heights_over_the_clean_slab's_highest_atom_but_H_ang": [0.65, 0.65, 0.65], "largest_move_of_a_slab_atom_but_H_ang": 0.73, "bader_charge_e": 1.36, "atoms'_Hirshfeld_moments_muB": [1.1, 1.1, 1.2], "moment_of_the_cell_muB": 3.2, "work_function_eV": 2.87, "binding_within_the_cluster_lifted_off_and_frozen_eV": 2.41, "binding_of_that_frozen_cluster_to_the_slab_eV": 6.91, "distance_to_its_periodic_image_ang": 8.3, "atoms_from_its_middle_ang": ["Mn -0.64 1.10 0.00", "Mn -0.64 -1.10 0.00", "Mn 1.27 0.00 0.00"], "nearest_slab_atoms_ang": ["N -2.20 0.00 -0.13", "N 1.10 -1.91 -0.13", "N 1.10 1.91 -0.13", "N 3.32 0.00 -0.52", "N -1.66 -2.88 -0.52", "N -1.66 2.88 -0.52", "Ta 0.00 0.00 -2.10", "H 3.71 0.00 0.43", "H -1.85 3.21 0.43", "H -1.85 -3.21 0.43", "H 1.47 -2.55 0.59", "H 1.47 2.55 0.59", "H -2.94 0.00 0.59", "Ta 0.06 -2.96 -1.80", "Ta 0.06 2.96 -1.80", "Ta -2.59 -1.43 -1.80", "Ta -2.59 1.43 -1.80", "Ta 2.53 -1.53 -1.80", "Ta 2.53 1.53 -1.80"]}, "heaped": {"shape": "planar", "raised_atoms": 1, "distances_between_neighbours_ang": [2.32, 2.33, 2.39], "each_atom's_nearest_in_the_slab_ang": ["N 1.90, N 1.92, N 2.03", "N 2.93, H 3.08, H 3.19, H 3.19", "N 1.90, N 1.93, N 2.03"], "heights_over_the_clean_slab's_highest_atom_but_H_ang": [0.87, 2.85, 0.87], "largest_move_of_a_slab_atom_but_H_ang": 0.73, "bader_charge_e": 1.25, "atoms'_Hirshfeld_moments_muB": [-2.2, 4.0, -2.2], "moment_of_the_cell_muB": -0.9, "work_function_eV": 2.79, "binding_within_the_cluster_lifted_off_and_frozen_eV": 2.7, "binding_of_that_frozen_cluster_to_the_slab_eV": 5.56, "distance_to_its_periodic_image_ang": 8.2, "atoms_from_its_middle_ang": ["Mn 1.08 -0.52 -0.66", "Mn -0.09 -0.16 1.32", "Mn -0.99 0.68 -0.66"], "nearest_slab_atoms_ang": ["N 0.75 1.31 -1.08", "N 0.47 -2.17 -1.43", "N -2.12 -0.67 -1.43", "N -2.05 2.25 -1.40", "N 2.97 -0.64 -1.40", "H -2.44 -1.18 -0.59", "H 0.19 -2.70 -0.60", "H 3.48 -0.67 -0.50", "H -2.33 2.68 -0.51", "H 1.16 2.02 -0.46", "Ta -0.44 -0.76 -2.77", "Ta -0.36 2.32 -2.71", "Ta 2.18 0.85 -2.71", "Ta -2.93 0.81 -2.73", "Ta 2.16 -2.13 -2.73"]}, "reacted": {"shape": "planar", "distances_between_neighbours_ang": [2.67, 2.67, 2.69], "each_atom's_nearest_in_the_slab_ang": ["N 1.90, N 1.90, H 1.96, N 2.02", "H 1.59, H 1.78, N 1.86, N 1.90, N 1.99", "H 1.59, H 1.78, N 1.86, N 1.90, N 1.99"], "heights_over_the_clean_slab's_highest_atom_but_H_ang": [1.02, 0.98, 0.97], "slab_bonds_parted": {"H–N": 3}, "largest_move_of_a_slab_atom_but_H_ang": 0.13, "bader_charge_e": 3.25, "atoms'_Hirshfeld_moments_muB": [3.4, -2.2, -2.2], "moment_of_the_cell_muB": -0.9, "work_function_eV": 3.73, "distance_to_its_periodic_image_ang": 7.9, "atoms_from_its_middle_ang": ["Mn 1.54 0.00 0.03", "Mn -0.77 1.34 -0.01", "Mn -0.77 -1.34 -0.02"], "nearest_slab_atoms_ang": ["H -0.60 -2.12 1.36", "H -0.64 2.11 1.37", "H -0.18 0.00 0.98", "N 0.84 -1.48 -0.94", "N 0.84 1.48 -0.94", "N -1.73 0.00 -0.95", "N -1.69 -2.89 -0.87", "N -1.69 2.88 -0.87", "N 3.35 0.00 -0.86", "H -1.98 3.37 -0.01", "H -1.98 -3.37 -0.01", "H 3.94 0.00 -0.02", "Ta 0.00 0.00 -2.28", "Ta -2.56 -1.46 -2.20", "Ta 0.01 -2.95 -2.21", "Ta 0.01 2.95 -2.21", "Ta -2.56 1.46 -2.20", "Ta 2.54 1.49 -2.20", "Ta 2.54 -1.49 -2.20", "H 0.80 -4.32 0.04", "H 0.80 4.32 0.04"]}}, "lone_adatom": {"binding_against_the_free_atom_eV": {"PBEsol": 2.99, "r²SCAN+rVV10": 2.63, "RPBE": 1.76}, "in_PBEsol": {"each_atom's_nearest_in_the_slab_ang": ["N 1.93, N 1.93, N 1.93"], "heights_over_the_clean_slab's_highest_atom_but_H_ang": [0.97], "largest_move_of_a_slab_atom_but_H_ang": 0.12, "bader_charge_e": 0.92, "atoms'_Hirshfeld_moments_muB": [3.8], "moment_of_the_cell_muB": 4.2, "work_function_eV": 2.57}}, "free_atom's_unpaired_electrons": {"PBEsol": 5.0, "r²SCAN+rVV10": 5.0, "RPBE": 5.0}, "clean_slab_in_PBEsol": {"work_function_eV": 2.85}, "other_runs": "Those of the lone adatom, the clean slab and the other references are in this pair's record of two atoms, and each smaller cluster's in its own.", "notes_on_the_results": {"doubts": ["With 1, 2 and 3 Mn a reacted structure lies lower in PBEsol, so the intact ones that the energies use are only metastable.", "The program questioned the state or energy of the lone adatom in r²SCAN+rVV10 (lower_energy_magnetic_state) and the clean slab in r²SCAN+rVV10 (lower_energy_magnetic_state).", "The clean slab is magnetic in r²SCAN+rVV10, which may be an artefact, and the energies there include whatever of that magnetism the metal quenches."]}, "run_times": ["relaxations with a learned potential, and not DFT, 4 runs (111 atoms): 1 to 14 s each on one shared H100.", "search for a cluster's structures on the learned potential PET-MAD-S v1.6.0 (111 atoms): 554 s on 8 vCPUs (Intel Xeon).", "search for a cluster's structures on the learned potential PET-OMat-S v1.0.0 (111 atoms): 416 s on 8 vCPUs (Intel Xeon).", "PBEsol points of a first look at a cluster, in the DFT code, 6 runs (111 atoms): 17 to 20 s each on one H100.", "PBEsol points of a first look at a cluster (first steps chosen on PET-MAD-S v1.6.0, corrected to them), in the DFT code, 6 runs (111 atoms): 29 to 74 s each on one H100.", "PBEsol points of a first look at a cluster (first steps chosen on PET-OMat-S v1.0.0, corrected to them), in the DFT code, 13 runs (111 atoms): 24 to 60 s each on one H100.", "PBEsol points that relax a cluster (first steps chosen on PET-OMat-S v1.0.0, corrected to them), in the DFT code, 2 runs (111 atoms): 17 s each on one H100.", "PBEsol points that relax a cluster, in the DFT code (111 atoms): 24 s on one H100.", "PBEsol points that relax a cluster (first steps chosen on PET-MAD-S v1.6.0, corrected to them), in the DFT code, 2 runs (111 atoms): 37 to 40 s each on one H100.", "PBEsol points that relax a cluster, with the search for lower states (first steps chosen on PET-OMat-S v1.0.0, corrected to them), in the DFT code (111 atoms): 69 s on one H100.", "PBEsol points that relax a cluster, with the search for lower states (first steps chosen on PET-MAD-S v1.6.0, corrected to them), in the DFT code, 2 runs (111 atoms): 64 to 68 s each on one H100.", "search for a cluster's structures at the lone adatom's depth, on the learned potential PET-MAD-S v1.6.0, 3 runs (111 atoms): 165 to 239 s each on 16 vCPUs (AMD EPYC).", "search for a cluster's structures at the lone adatom's depth, on the learned potential PET-OMat-S v1.0.0, 3 runs (111 atoms): 73 to 122 s each on 16 vCPUs (AMD EPYC, Intel Xeon).", "r²SCAN+rVV10 points that relax a cluster, with the search for lower states (first steps chosen on PET-OMat-S v1.0.0, corrected to them), in the DFT code (111 atoms): 362 s on one H100.", "RPBE points that relax a cluster, with the search for lower states (first steps chosen on PET-OMat-S v1.0.0, corrected to them), in the DFT code (111 atoms): 94 s on one H100.", "PBEsol single points of a cluster lifted off its slab, with the search for lower states, in the DFT code, 2 runs (3 atoms): 16 to 27 s each on one H100.", "r²SCAN+rVV10 points that relax a cluster, with the search for lower states (first steps chosen on PET-MAD-S v1.6.0, corrected to them), in the DFT code (111 atoms): 270 s on one H100.", "RPBE points that relax a cluster, with the search for lower states (first steps chosen on PET-MAD-S v1.6.0, corrected to them), in the DFT code (111 atoms): 71 s on one H100."]}